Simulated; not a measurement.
{"subject": "Diffusion of Si along the Σ5 (001) twist boundary of Ir (fcc)", "series": ["Solutes and the host's own atoms diffusing along the Σ5 (001) twist boundary of Ir (fcc), in which the moving element changes", "Diffusion of Si along grain boundaries of Ir (fcc), in which the boundary changes", "Diffusion of Si along the Σ5 (001) twist boundary of metals, in which the host changes"], "method": "Plane-wave PAW r²SCAN, at a cutoff of 570 eV, with no spin–orbit coupling, zero-point energy, tunnelling or entropy. The periodic cell has 140 sites and one defect, 8.6 Å from its images. Its size is fixed, as are the atoms at its second boundary, 13.7 Å away. The perfect crystal's cell has 108 sites, and meshes that are about as dense. A learned potential proposed the defect's forms and the hops between them, some of several atoms at once, within about 4.5 Å of the boundary. An optimiser of ours then relaxed on r²SCAN's forces the forms that might be lowest, and the forms and saddles of the lowest routes, aiming at 0.03 eV/Å, on 5 k-points and with a Gaussian smearing of 0.25 eV. Those runs had no spin. It passed by those of the host's hops that the potential, corrected by the case's DFT results, put about 0.3 eV or more under their route's top. Hops in which atoms pass from site to site in a ring round the cell were left out. Each relaxed hop was traced from end to end, in steps that move no atom by more than about 1 Å, so a short one may have no points but its ends and its top. No frequencies were calculated. Each energy is a single point on 28 k-points, with a search for lower electronic states, extrapolated from a smearing of 0.15 eV. There the program solves a few k-points and interpolates to the rest, and the search's trials take a coarser mesh. The other methods are such single points on r²SCAN's deciding structures, on 28 k-points, scaled to their own volume of Ir: PBEsol (330 eV, lengths × 0.9959) and RPBE (330 eV, lengths × 1.011). Lengths, charges and moments are r²SCAN's. A route is a chain of hops that carries Si on without end, at least partly along the named direction, and its migration barrier is its highest point over that defect's lowest form. A guest and its vacancy or extra atom travel together, within about half the cell's width, so routes on which they part are left out. Each activation energy counts from the lowest state in its own cell, so where the boundary binds the mover it can have a higher one than the crystal and still carry more. An activation energy adds the cost of forming that defect from the lowest state of Si in the same cell, with the host's atoms taken from or given to the perfect crystal.", "known_errors": "In random cases without a gap, a second search, twice as hard and on another potential, changed the easiest direction's value by 0.03 eV on average (2% of the mean value), and by over 0.1 eV in 4 of 32, and the other direction's by 0.02 eV on average (1% of the mean value), and by over 0.1 eV in 3 of 32. In tests, mostly of metals' grain boundaries, a new search in a cell of about twice the area changed the easiest direction's value by 0.15 eV on average (8% of the mean value), and by over 0.1 eV in 7 of 12, and the other direction's by 0.13 eV on average (6% of the mean value), and by over 0.1 eV in 3 of 11. One ordered boundary or interface at 0 K isn't a real one, which is more disordered and has many routes.", "lab_check": "This sort missed its lab check, of activation energies in metals. Differences between guests in one metal were off by 0.41 eV, or 148% of their measured size. Differences between metals' self-diffusion were off by 0.50 eV, or 54% of their measured size. Most guests' measurements are of the triple product, which includes segregation, and were compared with the route's top over the guest in the perfect crystal. The median of three of our higher-energy boundaries stood for a polycrystal. Each was taken in its easiest direction, though a real polycrystal needs the harder ones too.", "clean_boundary": {"method": "r²SCAN", "crystal": "fcc", "sigma": 5, "disorientation_deg": 36.87, "energy_J_m2": 1.34, "excess_volume_A": 0.26, "work_of_separation_J_m2": 4.97, "roomiest_hole_radius_A": 2.02, "roomiest_hole_radius_in_the_bulk_A": 1.92, "repeat_in_coincidence_cells": 1, "found_by": "A search of 1,067 trials on interatomic potentials, ranked by the learned PET-MAD, varied the grains' slide, the boundary's number of atoms and its repeat, at the crystal's composition. r²SCAN relaxed the lowest candidates, and this is the lowest of those that ended soundly, or the simplest that ties with it."}, "in_the_perfect_crystal": [{"defect": "Si on a site", "searched": {"PET-MAD": {"starts": 5, "forms": 1}, "r²SCAN": {"forms": 1}}, "forms": [{"form": "A", "Si": {"neighbours_A": {"Ir": [2.7, 2.7, 2.7, 2.7, 2.7, 2.7, 2.7, 2.7, 2.7, 2.7, 2.7, 2.7]}, "next_atom_beyond_those_A": 3.84, "Voronoi_volume_A3": 13.9, "from_the_nearest_Ir_site_A": 0.0, "Bader_charge_e": 1.0}, "over_the_lowest_form_eV": {"r²SCAN": 0.0}}], "lowest_form_over_the_lowest_state_of_Si_here_eV": {"r²SCAN": 0.0, "PBEsol": 0.0, "RPBE": 0.0}}, {"defect": "Si in place of Ir, with one Ir vacancy", "searched": {"PET-MAD": {"starts": 20, "forms": 4, "paths": 8}, "r²SCAN": {"forms": 3, "paths": 2}}, "forms": [{"form": "A", "Si": {"neighbours_A": {"Ir": [2.57, 2.57, 2.57, 2.58, 2.7, 2.7, 2.81, 2.81, 2.81, 2.81, 2.9]}, "next_atom_beyond_those_A": 3.66, "Voronoi_volume_A3": 15.2, "from_the_nearest_Ir_site_A": 0.22, "Bader_charge_e": 1.0}, "emptiest_Ir_site_before_it_was_emptied": {"neighbours_A": {"Ir": [2.72, 2.72, 2.72, 2.72, 2.72, 2.72, 2.72, 2.72, 2.72, 2.72, 2.72, 2.72]}, "next_atom_beyond_those_A": 3.84, "Voronoi_volume_A3": 14.2}, "nearest_atom_to_that_site_now_A": 2.5, "Si_to_that_A": 2.5, "over_the_lowest_form_eV": {"r²SCAN": 0.0}}, {"form": "B", "Si": {"neighbours_A": {"Ir": [2.63, 2.63, 2.64, 2.64, 2.64, 2.7, 2.7, 2.76, 2.76, 2.76, 2.76, 2.85]}, "next_atom_beyond_those_A": 3.75, "Voronoi_volume_A3": 14.0, "from_the_nearest_Ir_site_A": 0.13, "Bader_charge_e": 1.02}, "emptiest_Ir_site_before_it_was_emptied": {"neighbours_A": {"Ir": [2.72, 2.72, 2.72, 2.72, 2.72, 2.72, 2.72, 2.72, 2.72, 2.72, 2.72, 2.72]}, "next_atom_beyond_those_A": 3.84, "Voronoi_volume_A3": 14.2}, "nearest_atom_to_that_site_now_A": 2.67, "Si_to_that_A": 5.31, "over_the_lowest_form_eV": {"r²SCAN": 0.09}}], "lowest_form_over_the_lowest_state_of_Si_here_eV": {"r²SCAN": 1.51, "PBEsol": 1.73, "RPBE": 1.41}, "main_hops": [{"hop": 1, "between_forms": ["A", "A"], "atoms_that_move_A": [["Si", 2.29]], "Si_at_the_top": {"neighbours_A": {"Ir": [2.34, 2.35, 2.35, 2.35]}, "next_atom_beyond_those_A": 3.0, "Voronoi_volume_A3": 17.0, "Bader_charge_e": 1.72}, "top_over_its_two_ends_eV": {"r²SCAN": [0.1, 0.1]}, "top_over_the_lowest_form_eV": {"r²SCAN": 0.1}}, {"hop": 2, "between_forms": ["A", "A"], "atoms_that_move_A": [["Ir", 2.63]], "Ir_at_the_top": {"neighbours_A": {"Si": [2.27], "Ir": [2.48, 2.53, 2.69, 2.69, 2.79]}, "next_atom_beyond_those_A": 3.23, "Voronoi_volume_A3": 17.8, "Bader_charge_e": -0.45}, "top_over_its_two_ends_eV": {"r²SCAN": [1.7, 1.7]}, "top_over_the_lowest_form_eV": {"r²SCAN": 1.7}}], "lowest_route_in_any_direction": {"hops_in_a_repeat": 4, "repeat_A": 2.72, "highest_hop": 2, "migration_barrier_eV": {"r²SCAN": 1.7, "PBEsol": 1.87, "RPBE": 1.57}}}, {"defect": "Si as an interstitial, or on a site beside an interstitial Ir atom", "not_calculated": "The learned potential put this defect's forms, and any routes that it found, over 1 eV above another's."}], "at_the_boundary": [{"defect": "Si on a site", "searched": {"PET-MAD": {"starts": 36, "forms": 20}, "r²SCAN": {"forms": 8}}, "forms": [{"form": "A", "Si": {"height_A": 1.22, "neighbours_A": {"Ir": [2.37, 2.56, 2.57, 2.6, 2.61, 2.64, 2.69, 2.74, 2.8, 2.82]}, "next_atom_beyond_those_A": 3.63, "Voronoi_volume_A3": 14.3, "from_the_nearest_Ir_site_A": 0.12, "Bader_charge_e": 1.2}, "over_the_lowest_form_eV": {"r²SCAN": 0.0}}], "lowest_form_over_the_lowest_state_of_Si_here_eV": {"r²SCAN": 0.0, "PBEsol": 0.0, "RPBE": 0.0}}, {"defect": "Si in place of Ir, with one Ir vacancy", "searched": {"PET-MAD": {"starts": 292, "forms": 372, "paths": 911}, "r²SCAN": {"forms": 76, "paths": 33, "further_tops_looked_at": 21}}, "forms": [{"form": "A", "Si": {"height_A": 0.62, "neighbours_A": {"Ir": [2.4, 2.4, 2.46, 2.51, 2.58, 2.66, 2.68, 3.02]}, "next_atom_beyond_those_A": 3.48, "Voronoi_volume_A3": 16.1, "from_the_nearest_Ir_site_A": 1.43, "Bader_charge_e": 1.34}, "emptiest_Ir_site_before_it_was_emptied": {"height_A": 1.17, "neighbours_A": {"Ir": [2.5, 2.66, 2.66, 2.67, 2.67, 2.69, 2.69, 2.74, 2.75, 2.78]}, "next_atom_beyond_those_A": 3.48, "Voronoi_volume_A3": 15.0}, "nearest_atom_to_that_site_now_A": 1.68, "Si_to_that_A": 1.68, "over_the_lowest_form_eV": {"r²SCAN": 0.0}}, {"form": "B", "Si": {"height_A": 1.3, "neighbours_A": {"Ir": [2.38, 2.44, 2.47, 2.54, 2.58, 2.75, 2.76, 3.01]}, "next_atom_beyond_those_A": 3.43, "Voronoi_volume_A3": 16.3, "from_the_nearest_Ir_site_A": 0.14, "Bader_charge_e": 1.3}, "emptiest_Ir_site_before_it_was_emptied": {"height_A": 1.17, "neighbours_A": {"Ir": [2.5, 2.66, 2.66, 2.67, 2.67, 2.69, 2.69, 2.74, 2.75, 2.79]}, "next_atom_beyond_those_A": 3.49, "Voronoi_volume_A3": 15.0}, "nearest_atom_to_that_site_now_A": 1.66, "Si_to_that_A": 2.67, "host_atoms_well_off_their_sites": 2, "over_the_lowest_form_eV": {"r²SCAN": 0.22}}, {"form": "C", "Si": {"height_A": 1.16, "neighbours_A": {"Ir": [2.39, 2.57, 2.6, 2.6, 2.6, 2.63, 2.68, 2.69, 2.71, 2.86]}, "next_atom_beyond_those_A": 3.72, "Voronoi_volume_A3": 14.1, "from_the_nearest_Ir_site_A": 0.12, "Bader_charge_e": 1.17}, "emptiest_Ir_site_before_it_was_emptied": {"height_A": 1.17, "neighbours_A": {"Ir": [2.51, 2.66, 2.66, 2.67, 2.67, 2.69, 2.69, 2.74, 2.75, 2.78]}, "next_atom_beyond_those_A": 3.48, "Voronoi_volume_A3": 15.0}, "nearest_atom_to_that_site_now_A": 1.63, "Si_to_that_A": 3.52, "host_atoms_well_off_their_sites": 1, "over_the_lowest_form_eV": {"r²SCAN": 0.53}}, {"form": "D", "Si": {"height_A": 0.68, "neighbours_A": {"Ir": [2.43, 2.47, 2.51, 2.52, 2.58, 2.62, 2.75, 2.85, 2.86]}, "next_atom_beyond_those_A": 3.33, "Voronoi_volume_A3": 15.0, "from_the_nearest_Ir_site_A": 1.32, "Bader_charge_e": 1.25}, "emptiest_Ir_site_before_it_was_emptied": {"height_A": 1.17, "neighbours_A": {"Ir": [2.5, 2.66, 2.66, 2.67, 2.67, 2.69, 2.69, 2.74, 2.75, 2.79]}, "next_atom_beyond_those_A": 3.48, "Voronoi_volume_A3": 15.0}, "nearest_atom_to_that_site_now_A": 1.61, "Si_to_that_A": 3.54, "host_atoms_well_off_their_sites": 1, "over_the_lowest_form_eV": {"r²SCAN": 0.58}}, {"form": "E", "Si": {"height_A": 1.23, "neighbours_A": {"Ir": [2.4, 2.54, 2.56, 2.59, 2.59, 2.65, 2.7, 2.74, 2.78, 2.8, 2.96]}, "next_atom_beyond_those_A": 3.67, "Voronoi_volume_A3": 13.7, "from_the_nearest_Ir_site_A": 0.08, "Bader_charge_e": 1.18}, "emptiest_Ir_site_before_it_was_emptied": {"height_A": 1.17, "neighbours_A": {"Ir": [2.5, 2.66, 2.66, 2.67, 2.67, 2.69, 2.69, 2.74, 2.75, 2.79]}, "next_atom_beyond_those_A": 3.48, "Voronoi_volume_A3": 15.0}, "nearest_atom_to_that_site_now_A": 1.59, "Si_to_that_A": 3.9, "host_atoms_well_off_their_sites": 1, "over_the_lowest_form_eV": {"r²SCAN": 0.88}}], "lowest_form_over_the_lowest_state_of_Si_here_eV": {"r²SCAN": 0.94, "PBEsol": 1.15, "RPBE": 0.89}, "main_hops": [{"hop": 1, "between_forms": ["B", "D"], "atoms_that_move_A": [["Ir", 1.66], ["Si", 1.43]], "Si_at_the_top": {"height_A": 1.21, "neighbours_A": {"Ir": [2.39, 2.43, 2.55, 2.57, 2.66, 2.75, 2.77, 2.92, 2.97]}, "next_atom_beyond_those_A": 3.16, "Voronoi_volume_A3": 15.6, "Bader_charge_e": 1.27}, "top_over_its_two_ends_eV": {"r²SCAN": [0.94, 0.58]}, "top_over_the_lowest_form_eV": {"r²SCAN": 1.16}}, {"hop": 2, "between_forms": ["E", "C"], "atoms_that_move_A": [["Ir", 1.54], ["Ir", 1.24]], "Ir_at_the_top": {"height_A": 0.95, "neighbours_A": {"Ir": [2.53, 2.55, 2.55, 2.6, 2.69, 2.7, 2.8, 2.92]}, "next_atom_beyond_those_A": 3.21, "Voronoi_volume_A3": 16.1, "Bader_charge_e": 0.04}, "top_over_its_two_ends_eV": {"r²SCAN": [0.3, 0.65]}, "top_over_the_lowest_form_eV": {"r²SCAN": 1.18}}, {"hop": 3, "between_forms": ["one that isn't listed", "one that isn't listed"], "atoms_that_move_A": [["Ir", 1.45]], "Ir_at_the_top": {"height_A": 0.94, "neighbours_A": {"Ir": [2.53, 2.55, 2.56, 2.6, 2.68, 2.7, 2.81, 2.9, 3.18, 3.24, 3.27], "Si": [3.28]}, "next_atom_beyond_those_A": 3.61, "Voronoi_volume_A3": 16.1, "Bader_charge_e": 0.04}, "top_over_the_lowest_form_eV": {"r²SCAN": 1.2}}, {"hop": 4, "between_forms": ["one that isn't listed", "one that isn't listed"], "atoms_that_move_A": [["Ir", 1.52], ["Ir", 1.23]], "Ir_at_the_top": {"height_A": 0.94, "neighbours_A": {"Ir": [2.53, 2.55, 2.56, 2.6, 2.68, 2.7, 2.8, 2.89]}, "next_atom_beyond_those_A": 3.2, "Voronoi_volume_A3": 16.1, "Bader_charge_e": 0.04}, "top_over_the_lowest_form_eV": {"r²SCAN": 1.2}}, {"hop": 5, "between_forms": ["one that isn't listed", "one that isn't listed"], "atoms_that_move_A": [["Ir", 1.63]], "Ir_at_the_top": {"height_A": 0.97, "neighbours_A": {"Ir": [2.52, 2.54, 2.57, 2.57, 2.71, 2.82], "Si": [2.69]}, "next_atom_beyond_those_A": 3.14, "Voronoi_volume_A3": 16.6, "Bader_charge_e": -0.06}, "top_over_the_lowest_form_eV": {"r²SCAN": 1.22}}], "lowest_route_along_[310]": {"hops_in_a_repeat": 37, "repeat_A": {"[310]": 6.08, "[-130]": 6.08}, "highest_hop": 5, "migration_barrier_eV": {"r²SCAN": 1.22, "PBEsol": 1.15, "RPBE": 1.07}}, "lowest_route_along_[-130]": {"hops_in_a_repeat": 37, "repeat_A": {"[310]": 6.08, "[-130]": 6.08}, "highest_hop": 5, "migration_barrier_eV": {"r²SCAN": 1.22, "PBEsol": 1.15, "RPBE": 1.07}}}, {"defect": "Si as an interstitial, or on a site beside an interstitial Ir atom", "searched": {"PET-MAD": {"starts": 258, "forms": 126, "paths": 1508}, "r²SCAN": {"forms": 32, "paths": 16, "further_tops_looked_at": 16}}, "forms": [{"form": "A", "Si": {"height_A": 0.95, "neighbours_A": {"Ir": [2.24, 2.33, 2.33, 2.35, 2.35, 2.52, 2.53]}, "next_atom_beyond_those_A": 3.03, "Voronoi_volume_A3": 12.2, "from_the_nearest_Ir_site_A": 1.39, "Bader_charge_e": 2.02}, "Ir_atom_farthest_off_a_site": {"height_A": 0.69, "neighbours_A": {"Si": [2.35], "Ir": [2.55, 2.57, 2.59, 2.67, 2.68, 2.68, 2.72, 2.76, 2.82, 2.85]}, "next_atom_beyond_those_A": 3.72, "Voronoi_volume_A3": 13.9, "from_the_nearest_Ir_site_A": 1.42}, "Si_to_that_A": 2.35, "host_atoms_well_off_their_sites": 4, "over_the_lowest_form_eV": {"r²SCAN": 0.0}}, {"form": "B", "Si": {"height_A": 0.95, "neighbours_A": {"Ir": [2.24, 2.33, 2.33, 2.35, 2.35, 2.52, 2.52]}, "next_atom_beyond_those_A": 3.03, "Voronoi_volume_A3": 12.2, "from_the_nearest_Ir_site_A": 1.39, "Bader_charge_e": 2.02}, "Ir_atom_farthest_off_a_site": {"height_A": 0.69, "neighbours_A": {"Si": [2.35], "Ir": [2.56, 2.57, 2.59, 2.67, 2.68, 2.68, 2.72, 2.76, 2.82, 2.85]}, "next_atom_beyond_those_A": 3.72, "Voronoi_volume_A3": 13.9, "from_the_nearest_Ir_site_A": 1.41}, "Si_to_that_A": 2.35, "host_atoms_well_off_their_sites": 4, "over_the_lowest_form_eV": {"r²SCAN": 0.03}}, {"form": "C", "Si": {"height_A": 1.59, "neighbours_A": {"Ir": [2.21, 2.26, 2.27, 2.34, 2.36, 2.37, 2.7, 2.71, 2.74]}, "next_atom_beyond_those_A": 3.42, "Voronoi_volume_A3": 11.1, "from_the_nearest_Ir_site_A": 0.73, "Bader_charge_e": 2.1}, "Ir_atom_farthest_off_a_site": {"height_A": 0.72, "neighbours_A": {"Si": [2.21], "Ir": [2.54, 2.54, 2.56, 2.6, 2.67, 2.74, 2.82, 2.88]}, "next_atom_beyond_those_A": 3.04, "Voronoi_volume_A3": 14.1, "from_the_nearest_Ir_site_A": 1.48}, "Si_to_that_A": 2.21, "host_atoms_well_off_their_sites": 8, "over_the_lowest_form_eV": {"r²SCAN": 0.62}}, {"form": "D", "Si": {"height_A": 0.79, "neighbours_A": {"Ir": [2.36, 2.4, 2.42, 2.43, 2.51, 2.59, 2.64, 2.78]}, "next_atom_beyond_those_A": 3.07, "Voronoi_volume_A3": 13.3, "from_the_nearest_Ir_site_A": 1.01, "Bader_charge_e": 1.62}, "Ir_atom_farthest_off_a_site": {"height_A": 0.78, "neighbours_A": {"Ir": [2.39, 2.5, 2.55, 2.58, 2.66, 2.72, 2.9, 2.99, 3.09], "Si": [2.4]}, "next_atom_beyond_those_A": 3.53, "Voronoi_volume_A3": 14.2, "from_the_nearest_Ir_site_A": 1.52}, "Si_to_that_A": 2.4, "host_atoms_well_off_their_sites": 5, "over_the_lowest_form_eV": {"r²SCAN": 1.77}}], "lowest_form_over_the_lowest_state_of_Si_here_eV": {"r²SCAN": 0.85, "PBEsol": 1.0, "RPBE": 0.74}, "main_hops": [{"hop": 1, "between_forms": ["one that isn't listed", "one that isn't listed"], "atoms_that_move_A": [["Si", 2.45], ["Ir", 1.89], ["Ir", 1.83], ["Ir", 1.74], ["Ir", 1.5]], "Si_at_the_top": {"height_A": 0.9, "neighbours_A": {"Ir": [2.35, 2.38, 2.4, 2.41, 2.47]}, "next_atom_beyond_those_A": 2.88, "Voronoi_volume_A3": 13.6, "Bader_charge_e": 1.68}, "top_over_the_lowest_form_eV": {"r²SCAN": 1.94}}, {"hop": 2, "between_forms": ["C", "D"], "atoms_that_move_A": [["Ir", 1.8], ["Ir", 1.63], ["Si", 1.54], ["Ir", 1.27]], "Si_at_the_top": {"height_A": 1.02, "neighbours_A": {"Ir": [2.36, 2.39, 2.4, 2.41, 2.48]}, "next_atom_beyond_those_A": 2.87, "Voronoi_volume_A3": 13.7, "Bader_charge_e": 1.67}, "top_over_its_two_ends_eV": {"r²SCAN": [1.37, 0.22]}, "top_over_the_lowest_form_eV": {"r²SCAN": 1.99}}], "lowest_route_along_[310]": {"highest_hop": 2, "migration_barrier_eV": {"r²SCAN": 1.99, "PBEsol": 1.91, "RPBE": 1.77}}, "lowest_route_along_[-130]": {"highest_hop": 2, "migration_barrier_eV": {"r²SCAN": 1.99, "PBEsol": 1.91, "RPBE": 1.77}}}], "result": {"in the perfect crystal": {"carried_in_r²SCAN_by": "Si in place of Ir, with one Ir vacancy", "activation_energy_eV": {"r²SCAN": 3.21, "PBEsol": 3.6, "RPBE": 2.99}}, "along [310]": {"carried_in_r²SCAN_by": "Si in place of Ir, with one Ir vacancy", "activation_energy_eV": {"r²SCAN": 2.15, "PBEsol": 2.3, "RPBE": 1.96}}, "along [-130]": {"carried_in_r²SCAN_by": "Si in place of Ir, with one Ir vacancy", "activation_energy_eV": {"r²SCAN": 2.15, "PBEsol": 2.3, "RPBE": 1.96}}, "segregation_energy_eV_negative_if_bound": {"r²SCAN": -0.76, "PBEsol": -0.77, "RPBE": -0.73}, "easiest_top_over_the_lowest_state_in_the_perfect_crystal_eV": {"r²SCAN": 1.39, "PBEsol": 1.53, "RPBE": 1.23}, "easiest_direction_less_the_perfect_crystal_eV": {"r²SCAN": -1.06, "PBEsol": -1.31, "RPBE": -1.02}, "agreement": "The methods agree on the sign. In r²SCAN, PBEsol and RPBE the activation energy is lower along the boundary. They span 0.29 eV, or 22% of the largest.", "with_the_segregation_energy_counted": {"about": "That difference plus the segregation energy is the change in the activation energy of the flux of Si, while it's dilute and in equilibrium with the perfect crystal. A strongly bound one soon fills its sites, and then gains less.", "easiest_direction_less_the_perfect_crystal_eV": {"r²SCAN": -1.82, "PBEsol": -2.07, "RPBE": -1.75}, "agreement": "The methods agree on the sign. In r²SCAN, PBEsol and RPBE that flux has a lower activation energy along the boundary. They span 0.32 eV, or 15% of the largest."}, "log10_rates": {"about": "The common logarithm of (kT/h) exp(−E/kT), per second, with that activation energy as E. The prefactor is assumed, and entropies and correlation are left out, so it may be off by a few powers of ten.", "at_100_C": {"easiest direction": {"r²SCAN": -16.1, "PBEsol": -18.2, "RPBE": -13.6, "spread": 4.6}, "perfect crystal": {"r²SCAN": -30.5, "PBEsol": -35.7, "RPBE": -27.5, "spread": 8.2}}, "at_400_C": {"easiest direction": {"r²SCAN": -2.9, "PBEsol": -4.1, "RPBE": -1.5, "spread": 2.6}, "perfect crystal": {"r²SCAN": -10.9, "PBEsol": -13.8, "RPBE": -9.2, "spread": 4.6}}}}, "structures": {"of": "Si in place of Ir, with one Ir vacancy, at the boundary, relaxed in r²SCAN", "cell_A": [[6.0794, 6.0794, 0.0], [-6.0794, 6.0794, 0.0], [-1.2228, -2.4329, 27.4378]], "boundary_at_z_A": 13.72, "symbols": "Ir Ir Ir Ir Ir Ir Ir Ir Ir Ir Ir Ir Ir Ir Ir Ir Ir Ir Ir Ir Ir Ir Ir Ir Ir Ir Ir Ir Ir Ir Ir Ir Ir Ir Ir Ir Ir Ir Ir Ir Ir Ir Ir Ir Ir Ir Ir Ir Ir Ir Ir Ir Ir Ir Ir Ir Ir Ir Ir Ir Ir Ir Ir Ir Ir Ir Ir Ir Ir Ir Ir Ir Ir Ir Ir Ir Ir Ir Ir Ir Ir Ir Ir Ir Ir Ir Ir Ir Ir Ir Ir Ir Ir Ir Ir Ir Ir Ir Ir Ir Ir Ir Ir Ir Ir Ir Ir Ir Ir Ir Ir Ir Ir Ir Ir Ir Ir Ir Ir Ir Ir Ir Ir Ir Ir Ir Ir Ir Ir Ir Ir Ir Ir Ir Ir Ir Ir Ir Si", "lowest_form_A": [[-0.0, 0.0, 0.86], [2.44, 1.23, 1.17], [3.64, 4.85, 1.17], [4.85, 2.44, 1.17], [1.23, 3.64, 1.17], [4.26, -0.62, 26.27], [-0.62, 1.84, 26.27], [0.59, -1.84, 26.27], [3.05, 3.05, 26.27], [1.82, 0.61, 26.57], [-0.0, 6.08, 0.86], [2.44, 7.31, 1.17], [3.64, 10.93, 1.17], [4.85, 8.52, 1.17], [1.23, 9.71, 1.17], [4.26, 5.46, 26.27], [-0.62, 7.92, 26.27], [0.59, 4.24, 26.27], [3.05, 9.13, 26.27], [1.82, 6.69, 26.57], [0.62, 1.81, 3.01], [5.48, 4.26, 3.01], [1.82, 5.47, 3.01], [4.28, 0.6, 3.01], [3.05, 3.04, 3.05], [1.22, 3.64, 4.96], [2.45, 1.2, 4.96], [3.66, 4.87, 4.96], [4.89, 2.43, 4.96], [0.02, -0.01, 4.96], [5.49, 4.25, 6.89], [0.64, 1.82, 6.89], [3.07, 3.04, 6.89], [1.84, 5.45, 6.89], [4.28, 0.62, 6.89], [0.04, -0.0, 8.82], [1.24, 3.63, 8.82], [4.91, 2.41, 8.81], [3.68, 4.86, 8.83], [2.46, 1.19, 8.82], [3.08, 3.01, 10.72], [1.85, -0.61, 10.76], [5.51, 4.25, 10.73], [0.65, 1.79, 10.78], [4.3, 0.59, 10.75], [4.89, 2.45, 12.58], [2.5, 1.18, 12.74], [3.68, 4.84, 12.55], [1.3, 3.63, 12.55], [0.03, -0.02, 12.89], [3.03, 3.06, 14.65], [0.46, 4.28, 14.84], [4.21, -0.55, 14.88], [4.79, 3.67, 16.69], [1.16, 2.37, 16.62], [3.58, 1.22, 16.7], [2.38, -1.2, 16.67], [-0.04, 0.04, 16.71], [3.0, 3.05, 18.62], [4.2, -0.6, 18.63], [0.57, 4.26, 18.64], [-0.64, 1.85, 18.6], [1.79, 0.62, 18.61], [4.82, 3.66, 20.55], [2.4, -1.2, 20.56], [3.62, 1.22, 20.55], [1.18, 2.43, 20.56], [-0.03, 0.0, 20.56], [3.01, 3.05, 22.48], [-0.63, 1.82, 22.49], [0.59, -1.82, 22.48], [4.24, -0.59, 22.49], [1.8, 0.61, 22.49], [4.85, 3.65, 24.39], [2.42, -1.2, 24.43], [3.62, 1.22, 24.43], [1.21, 2.42, 24.43], [-0.0, 0.0, 24.43], [0.61, 7.89, 3.01], [5.48, 10.34, 3.01], [1.82, 11.55, 3.01], [4.28, 6.68, 3.01], [3.05, 9.12, 3.05], [1.22, 9.72, 4.96], [2.45, 7.28, 4.96], [3.66, 10.95, 4.96], [4.89, 8.51, 4.96], [0.02, 6.08, 4.96], [5.48, 10.33, 6.88], [0.65, 7.89, 6.89], [3.07, 9.11, 6.89], [1.85, 11.53, 6.88], [4.28, 6.69, 6.89], [0.03, 6.06, 8.82], [1.25, 9.71, 8.82], [4.91, 8.5, 8.83], [3.68, 10.94, 8.82], [2.47, 7.28, 8.81], [3.1, 9.1, 10.73], [1.86, 5.48, 10.74], [5.5, 10.32, 10.77], [0.65, 7.88, 10.76], [4.32, 6.69, 10.78], [4.94, 8.55, 12.82], [2.52, 7.3, 12.61], [3.65, 10.91, 12.58], [1.27, 9.72, 12.57], [0.04, 6.07, 12.82], [2.99, 9.13, 14.67], [1.77, 6.68, 14.9], [0.54, 10.37, 14.88], [-0.64, 7.88, 14.92], [4.25, 5.52, 14.89], [4.79, 9.74, 16.7], [1.2, 8.53, 16.71], [3.63, 7.35, 16.66], [2.38, 4.85, 16.7], [-0.03, 6.07, 16.76], [3.0, 9.13, 18.64], [4.21, 5.49, 18.62], [0.57, 10.35, 18.62], [-0.65, 7.93, 18.63], [1.8, 6.69, 18.65], [4.84, 9.74, 20.56], [2.42, 4.88, 20.56], [3.62, 7.33, 20.55], [1.16, 8.52, 20.55], [-0.01, 6.07, 20.56], [3.01, 9.13, 22.48], [-0.63, 7.9, 22.48], [0.6, 4.26, 22.49], [4.24, 5.49, 22.49], [1.8, 6.7, 22.49], [4.85, 9.73, 24.39], [2.42, 4.88, 24.44], [3.62, 7.3, 24.43], [1.2, 8.51, 24.43], [-0.0, 6.08, 24.43], [0.71, 1.76, 14.34]], "top_of_the_easiest_route_A": [[-0.0, 0.0, 0.86], [2.44, 1.23, 1.17], [3.64, 4.85, 1.17], [4.85, 2.44, 1.17], [1.23, 3.64, 1.17], [4.26, -0.62, 26.27], [-0.62, 1.84, 26.27], [0.59, -1.84, 26.27], [3.05, 3.05, 26.27], [1.82, 0.61, 26.57], [-0.0, 6.08, 0.86], [2.44, 7.31, 1.17], [3.64, 10.93, 1.17], [4.85, 8.52, 1.17], [1.23, 9.71, 1.17], [4.26, 5.46, 26.27], [-0.62, 7.92, 26.27], [0.59, 4.24, 26.27], [3.05, 9.13, 26.27], [1.82, 6.69, 26.57], [0.6, 1.82, 3.0], [5.46, 4.28, 3.01], [1.8, 5.48, 3.01], [4.26, 0.62, 3.01], [3.03, 3.05, 3.05], [1.18, 3.66, 4.96], [2.42, 1.22, 4.95], [3.62, 4.89, 4.96], [4.86, 2.45, 4.96], [-0.02, 0.01, 4.95], [5.44, 4.29, 6.89], [0.6, 1.83, 6.88], [3.02, 3.06, 6.88], [1.78, 5.49, 6.89], [4.24, 0.65, 6.88], [-0.03, 0.03, 8.81], [1.16, 3.68, 8.8], [4.83, 2.48, 8.85], [3.63, 4.9, 8.82], [2.41, 1.24, 8.84], [3.0, 3.13, 10.7], [1.78, -0.56, 10.78], [5.38, 4.3, 10.88], [0.55, 1.85, 10.68], [4.22, 0.7, 10.87], [2.45, 4.7, 12.99], [2.02, 1.93, 12.75], [0.04, 0.08, 12.79], [3.14, 3.0, 14.81], [1.88, 0.52, 14.84], [0.62, 4.19, 14.76], [-0.54, 1.76, 14.84], [4.3, -0.63, 14.87], [4.91, 3.6, 16.69], [1.25, 2.38, 16.7], [3.7, 1.17, 16.71], [2.49, -1.27, 16.72], [0.04, -0.04, 16.72], [3.08, 3.01, 18.63], [4.29, -0.65, 18.64], [0.64, 4.22, 18.62], [-0.57, 1.8, 18.63], [1.87, 0.57, 18.64], [4.89, 3.62, 20.55], [2.46, -1.24, 20.57], [3.68, 1.2, 20.56], [1.23, 2.4, 20.56], [0.03, -0.04, 20.56], [3.05, 3.02, 22.48], [-0.6, 1.8, 22.49], [0.64, -1.85, 22.49], [4.28, -0.62, 22.49], [1.84, 0.59, 22.49], [4.87, 3.64, 24.39], [2.44, -1.22, 24.43], [3.64, 1.21, 24.43], [1.22, 2.41, 24.43], [0.02, -0.01, 24.44], [0.6, 7.9, 3.01], [5.46, 10.35, 3.01], [1.8, 11.56, 3.0], [4.25, 6.7, 3.01], [3.03, 9.13, 3.05], [1.19, 9.75, 4.95], [2.42, 7.31, 4.96], [3.63, 10.98, 4.95], [4.86, 8.53, 4.96], [-0.02, 6.1, 4.95], [5.44, 10.35, 6.88], [0.58, 7.95, 6.89], [2.99, 9.15, 6.89], [1.81, 11.57, 6.89], [4.22, 6.72, 6.87], [-0.06, 6.13, 8.82], [1.17, 9.77, 8.82], [4.82, 8.54, 8.78], [3.61, 10.99, 8.78], [2.41, 7.32, 8.78], [3.01, 9.16, 10.68], [1.77, 5.51, 10.65], [5.43, 10.38, 10.73], [0.56, 7.94, 10.73], [4.25, 6.72, 10.73], [4.82, 8.55, 12.55], [2.43, 7.34, 12.5], [3.62, 10.92, 12.57], [1.22, 9.73, 12.57], [0.05, 5.98, 12.78], [3.05, 9.07, 14.64], [1.84, 6.6, 14.83], [0.63, 10.33, 14.89], [-0.57, 7.92, 14.65], [4.32, 5.42, 14.77], [4.9, 9.68, 16.68], [1.27, 8.47, 16.68], [3.68, 7.26, 16.68], [2.47, 4.81, 16.7], [0.04, 6.04, 16.69], [3.06, 9.06, 18.63], [4.28, 5.44, 18.62], [0.65, 10.3, 18.65], [-0.56, 7.87, 18.61], [1.86, 6.65, 18.63], [4.89, 9.7, 20.55], [2.46, 4.84, 20.56], [3.68, 7.27, 20.56], [1.23, 8.48, 20.56], [0.03, 6.04, 20.56], [3.04, 9.1, 22.48], [-0.6, 7.88, 22.49], [0.64, 4.23, 22.49], [4.27, 5.46, 22.49], [1.84, 6.67, 22.5], [4.87, 9.72, 24.39], [2.44, 4.86, 24.43], [3.64, 7.29, 24.43], [1.22, 8.49, 24.43], [0.02, 6.07, 24.44], [4.65, 2.44, 12.5]]}, "run_times": ["search for forms and paths on the learned potential PET-MAD, 33 runs (107 to 141 atoms): 2 to 1,913 s each on 8 vCPUs (AMD EPYC, AMD EPYC 9755, Intel Xeon).", "search for forms and paths on the learned potential PET-MAD, 3 runs (139 to 141 atoms): 55 to 7,742 s each on 16 vCPUs (AMD EPYC, AMD EPYC 9755, Intel Xeon).", "force constants on the learned potential PET-MAD, from which DFT's optimiser starts, 47 runs (139 to 141 atoms): 42 to 341 s each on 8 vCPUs (AMD EPYC, AMD EPYC 9755, Intel Xeon).", "r²SCAN relaxations of forms, paths and saddles in the DFT code, 53 runs (139 to 141 atoms): 14 to 367 s each on one H100.", "r²SCAN single point, with a search for lower electronic states, in the DFT code, 18 runs (108 to 141 atoms): 43 to 74 s each on one H100.", "PBEsol stresses of the perfect crystal, for its lattice, in the DFT code (1 atoms): 5 s on 16 vCPUs (AMD EPYC).", "PBEsol single point, with a search for lower electronic states, in the DFT code, 8 runs (139 to 141 atoms): 22 to 30 s each on one H100.", "RPBE stresses of the perfect crystal, for its lattice, in the DFT code (1 atoms): 5 s on 16 vCPUs (AMD EPYC).", "RPBE single point, with a search for lower electronic states, in the DFT code, 8 runs (139 to 141 atoms): 22 to 34 s each on one H100.", "r²SCAN single point, with a search for lower electronic states, in the DFT code, 2 runs (108 to 140 atoms): 49 to 59 s each on one H200.", "PBEsol single point, with a search for lower electronic states, in the DFT code (140 atoms): 21 s on one H200.", "RPBE single point, with a search for lower electronic states, in the DFT code (140 atoms): 24 s on one H200.", "r²SCAN relaxations of forms, paths and saddles in the DFT code, 5 runs (107 to 108 atoms): 547 to 1,290 s each on 8 vCPUs (AMD EPYC, Intel Xeon).", "PBEsol single point, with a search for lower electronic states, in the DFT code, 4 runs (107 to 108 atoms): 218 to 310 s each on 8 vCPUs (AMD EPYC, AMD EPYC 9755, Intel Xeon, Intel Xeon 6975P-C).", "RPBE single point, with a search for lower electronic states, in the DFT code, 4 runs (107 to 108 atoms): 169 to 258 s each on 8 vCPUs (AMD EPYC, AMD EPYC 9755).", "r²SCAN single point, with a search for lower electronic states, in the DFT code, 4 runs (107 atoms): 375 to 404 s each on 16 vCPUs (AMD EPYC)."]}